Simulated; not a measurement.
{"film": "amorphous In–Ge oxide (In:Ge = 5:1)", "defect": "an oxygen vacancy", "series": "Oxygen vacancies in amorphous In–Ge oxide (In:Ge = 5:1), from site to site", "method": "Plane-wave PAW DFT in our DFT code, at the one k-point (¼, ¼, ¼) and at the film's own fixed lattice. r²SCAN found the structures, with the middle of a smooth cutoff at 330 eV in the searches and then at 540 eV. HSE06, DD-PBE0 and HISS are single points at those structures, at 510 eV. DD-PBE0 has 1/ε∞ = 0.26 of exact exchange, by the film's calculated ε∞, and HISS is a double range-separated hybrid. An even number of electrons was relaxed without spin, and then tested for a lower magnetic state in r²SCAN, but in the hybrids only at saddles with a narrow gap. \"HSE06, relaxed\" is no single point, but has each structure converged again in HSE06. At each charge DFT relaxed starting structures about the site, and for a full shell that stayed there a learned potential proposed more. The lowest form at the site was taken, which needn't be the lowest in the cell. Where hops were searched, it then settled, step by step, into any lower minimum that it reaches with its electrons kept, either over less than 0.2 eV or, if that minimum is no hop away, by a way no higher than its lowest hop. Values are for the settled form unless they say otherwise. A vacancy lies at that O site of the perfect film which is left over when all O are matched to those by the least movement, so it can move while trapped electrons stay on some of the same metals. An ionised one often settles at another site, and its main level then includes that move. Annealing, which wasn't done, would let an ionised one find lower sites and the glass close up further about it, and so raise its levels. Where no other start held two electrons, some moved metals or an O by 1 to 3 Å to make room for them, and how fast such a form arises is unknown. A hop moves an O or H by over 1.5 Å to another site, or changes what an H is bonded to. It keeps any trapped electrons at every minimum and saddle on its way, and in r²SCAN has a barrier back of at least 0.15 eV. Its barrier is r²SCAN's highest saddle over the start, with no zero-point energy or correction for images. Where it has several, those within 0.1 eV of that one were tested too, and some lower ones, as where its prefactor is large. Its rate adds the waiting time over any of them that lengthens the wait by a quarter or more in some method. An untested one may still be the slowest. A rate is along that one way, and counts no time in any minimum but the start. A hop's end may fall further. A single hop may be undone, so these aren't the activation energies of diffusion. Climbing-image nudged elastic bands (NEBs) ran towards the likeliest neighbouring minima. A saddle was sought at each hump, and any that converged was relaxed down both sides, until saddles, or NEBs with no hump, joined the two ends, or a few rounds had run. The lowest hops found are given, with each sort of end in turn. Rates are from harmonic transition-state theory with quantum modes and no thermal expansion, times Skodje and Truhlar's tunnelling factor for a parabolic barrier. A prefactor is one saddle's rate divided by exp(−barrier/kT), so it includes the zero-point energy, which the barrier leaves out. Every method's rate has r²SCAN's prefactor, in which any other mode within 15 cm⁻¹ of zero counts as 15. The modes are the whole cell's, at the lower cutoff. Structures and charges are r²SCAN's. A metal counts as bonded to O and to H within 2.65 and 2.45 Å for In and 2.35 and 2.1 Å for Ge. A bond to O is broken or made if it passes that by 0.15 Å on both sides. Coordinates are in Å from the O, the vacant site, the H or the middle of two H.", "film's_making": "The film is modelled by 6 cubic and periodic cells of 155 atoms, with no surface and no hydrogen of their own. They're fully oxidised (In at +3, Ge at +4), so no cation dopes them, and they have no carriers. A learned potential cooled each from a melt, at 30 K/ps from 1,900 to 700 K, at no pressure. Its cations began mixed at random, and cells so small can't show whether they would separate. 1 more of this film's cells was dropped for beginning to crystallise. r²SCAN relaxed the cells to zero pressure, though a cube keeps a shear stress, mostly of 1 to 2 GPa, and aged them: it put a vacancy (neutral, and +2) or a proton at each O, or a hydride beside each metal atom, relaxed, undid that and relaxed again, and kept forms that were over 0.04 eV lower with no O–O or metal–metal bond. A wider search can still find lower ones. A sputtered or ALD film isn't made so, and its structure may differ.", "known_errors": "A random sample of defects was repeated, across some tens of amorphous oxides of In or Sn with various other cations. At the same structures, 55 r²SCAN barriers differed in VASP by 0.04 eV (root mean square; 5% of their mean). Against the RPA at the same structures, 227 barriers differed by 14% of their mean in r²SCAN, 8% in HSE06, 7% in DD-PBE0 and 18% in HISS (root mean squares). On average r²SCAN's were 7% lower, and HISS's 7% higher. The following tests are of the same methods in amorphous In–Ga–Zn oxides, and not in this film. At 34 sites r²SCAN's search was repeated with twice the effort and another seed. Of their 50 lowest barriers, 37 stayed within 0.05 eV. The rest moved by a median of 24%, and three several-fold, mostly as the defect began in another form. At the full cutoff and with opposite finite differences, 12 hops' r²SCAN prefactors moved by 0.08 of a decade (root mean square; 20%), but the harmonic approximation itself wasn't tested. Converged again in cells eight times as large, in r²SCAN at the lower cutoff, 61 barriers moved by 0.10 eV (root mean square; 12% of their mean), and most where the defect rearranges the film widely. Nine more had saddles whose filled level lay over r²SCAN's conduction edge or within 0.3 eV of it, and at least four of those ionised. Even with their electrons kept at the defect, the nine fell by 25% on average (17% in HSE06 at those structures), and two by over 75%. ", "lab_check": "Nothing that this method gives for defects in this film has been checked against measurements. Against six measured amorphous oxides with Sn or Mg, HSE06's gaps were on average 31% too narrow, and HISS's and DD-PBE0's 12 and 15% off (root mean squares). What follows is of the same method in oxides of In, Ga and Zn alone. We found no measured barrier or rate that is known to be this defect's, so these values are unchecked. Models of films' anneals and transistors' drift that were built on like calculations have missed their tests against measurements.", "cell": {"atoms": "In50 Ge10 O95", "side_Å": 12.77, "film's_density_g/cm³": 6.45}, "site": "cell 5, site 71 (In4), an O that was chosen at random, apart from its cell's others", "charges": [{"charge": "+2", "start": {"vacant_O_site_in_the_perfect_film": {"its_metals_(and_how_many_O_each_has)": "In at 2.14 Å (5 O), In at 2.18 Å (5 O), In at 2.21 Å (6 O), In at 2.27 Å (6 O)", "Bader_charge_e": -1.27, "electron's_potential_energy_over_the_mean_at_O_eV": 0.4}}, "search": "11 relaxations at neighbouring places, 40 NEBs and 38 saddles", "hops": [{"hop": "the vacancy moves", "saddles_on_the_way": 1, "film's_change": {"furthest_move": "O by 2.09 Å", "move_over_0.5_Å": "3 O and 3 In", "bonds_broken": "3 In–O", "bonds_made": "3 In–O"}, "saddle": {"its_unstable_mode_moves_most": "O", "moving_O's_metals": "In at 2.03 Å (5 O), In at 2.08 Å (5 O), In at 2.41 Å (6 O)", "atoms_within_3.5_Å_of_the_moving_O_xyz": "O 0.00 0.00 0.00; In 1.77 0.21 -0.97; In -1.96 0.66 0.25; In 0.61 -0.17 2.33; O 2.01 1.07 1.27; O -1.51 0.11 2.20; In 0.74 2.70 0.94; O 1.41 -1.09 -2.63; O -1.37 2.78 0.73; O 1.93 2.34 -1.08; O 1.39 -2.12 2.11; In 0.82 -3.25 0.47; O -3.28 -1.06 -0.01; O -2.76 1.47 -1.50", "imaginary_wavenumber_cm⁻¹": 76}, "end": {"metals_about_the_emptied_site": "In3"}, "end_over_the_start_eV": {"r²SCAN": -0.56, "HSE06": -0.51, "DD-PBE0": -0.52, "HISS": -0.54, "HSE06, relaxed": -0.51}, "barrier_eV": {"r²SCAN": 0.36, "HSE06": 0.33, "DD-PBE0": 0.32, "HISS": 0.27, "HSE06, relaxed": 0.32}, "barrier's_range_across_methods": {"eV": 0.09, "percent_of_their_mean": 27}, "zero-point_change_eV": 0.01, "rates": {"100 °C": {"prefactor_THz": 0.71, "log10_of_the_rate_per_second": {"r²SCAN": 7.0, "HSE06": 7.5, "DD-PBE0": 7.5, "HISS": 8.2, "HSE06, relaxed": 7.5}, "range_in_decades": 1.2}, "250 °C": {"prefactor_THz": 0.76, "log10_of_the_rate_per_second": {"r²SCAN": 8.4, "HSE06": 8.7, "DD-PBE0": 8.8, "HISS": 9.3, "HSE06, relaxed": 8.8}, "range_in_decades": 0.8}, "400 °C": {"prefactor_THz": 0.78, "log10_of_the_rate_per_second": {"r²SCAN": 9.2, "HSE06": 9.5, "DD-PBE0": 9.5, "HISS": 9.9, "HSE06, relaxed": 9.5}, "range_in_decades": 0.6}}}, {"hop": "the vacancy moves", "saddles_on_the_way": 1, "film's_change": {"furthest_move": "O by 1.99 Å", "move_over_0.5_Å": "3 O", "bonds_broken": "2 In–O", "bonds_made": "3 In–O"}, "saddle": {"its_unstable_mode_moves_most": "O", "moving_O's_metals": "In at 1.97 Å (5 O), In at 1.99 Å (5 O)", "atoms_within_3.5_Å_of_the_moving_O_xyz": "O 0.00 0.00 0.00; In -0.18 -0.67 1.84; In 0.25 1.41 -1.37; O 1.51 -0.03 -2.52; O -1.93 -1.86 1.21; O -1.61 -1.31 -2.19; O 0.07 1.75 2.49; O 1.67 -1.89 1.82; In 3.00 -0.82 0.68; O -0.14 3.18 -0.16; In -3.03 -0.83 -0.73; O -1.44 1.61 -2.65", "imaginary_wavenumber_cm⁻¹": 155}, "end": {"metals_about_the_emptied_site": "In3"}, "end_over_the_start_eV": {"r²SCAN": 0.45, "HSE06": 0.47, "DD-PBE0": 0.46, "HISS": 0.44, "HSE06, relaxed": 0.47}, "barrier_eV": {"r²SCAN": 0.92, "HSE06": 0.93, "DD-PBE0": 0.93, "HISS": 0.93, "HSE06, relaxed": 0.92}, "barrier's_range_across_methods": {"eV": 0.01, "percent_of_their_mean": 1}, "zero-point_change_eV": 0.0, "rates": {"100 °C": {"prefactor_THz": 5.8, "log10_of_the_rate_per_second": {"r²SCAN": 0.3, "HSE06": 0.1, "DD-PBE0": 0.1, "HISS": 0.1, "HSE06, relaxed": 0.3}, "range_in_decades": 0.1}, "250 °C": {"prefactor_THz": 6.2, "log10_of_the_rate_per_second": {"r²SCAN": 3.9, "HSE06": 3.8, "DD-PBE0": 3.8, "HISS": 3.8, "HSE06, relaxed": 3.9}, "range_in_decades": 0.1}, "400 °C": {"prefactor_THz": 6.4, "log10_of_the_rate_per_second": {"r²SCAN": 5.9, "HSE06": 5.8, "DD-PBE0": 5.8, "HISS": 5.8, "HSE06, relaxed": 5.9}, "range_in_decades": 0.1}}}, {"hop": "the vacancy moves", "saddles_on_the_way": 1, "at_the_highest": "a rearrangement on the way", "film's_change": {"furthest_move": "O by 3.35 Å", "move_over_0.5_Å": "5 O and 3 In", "bonds_broken": "6 In–O", "bonds_made": "7 In–O"}, "saddle": {"its_unstable_mode_moves_most": "O", "moving_O's_metals": "In at 2.06 Å (6 O), In at 2.07 Å (6 O), In at 2.13 Å (5 O)", "atoms_within_3.5_Å_of_the_moving_O_xyz": "O 0.00 0.00 0.00; In -0.64 -1.95 0.10; In 0.19 1.51 -1.41; In -0.34 0.82 1.94; O -0.78 -1.19 2.12; O 0.41 2.48 0.74; O 2.21 0.79 -1.22; In 2.64 -0.67 0.17; O 1.59 -2.34 -0.66; O -0.14 0.31 -3.14; O -0.85 -2.37 -1.98; O -1.93 2.47 -1.27", "imaginary_wavenumber_cm⁻¹": 83}, "end": {"metals_about_the_emptied_site": "In3"}, "end_over_the_start_eV": {"r²SCAN": 0.17, "HSE06": 0.28, "DD-PBE0": 0.28, "HISS": 0.41, "HSE06, relaxed": 0.25}, "barrier_eV": {"r²SCAN": 0.97, "HSE06": 1.02, "DD-PBE0": 1.01, "HISS": 1.04, "HSE06, relaxed": 0.99}, "barrier's_range_across_methods": {"eV": 0.08, "percent_of_their_mean": 8}, "zero-point_change_eV": 0.0, "rates": {"100 °C": {"prefactor_THz": 11.0, "log10_of_the_rate_per_second": {"r²SCAN": 0.0, "HSE06": -0.7, "DD-PBE0": -0.6, "HISS": -1.0, "HSE06, relaxed": -0.3}, "range_in_decades": 1.0}, "250 °C": {"prefactor_THz": 12.0, "log10_of_the_rate_per_second": {"r²SCAN": 3.8, "HSE06": 3.3, "DD-PBE0": 3.3, "HISS": 3.0, "HSE06, relaxed": 3.6}, "range_in_decades": 0.7}, "400 °C": {"prefactor_THz": 12.0, "log10_of_the_rate_per_second": {"r²SCAN": 5.9, "HSE06": 5.5, "DD-PBE0": 5.5, "HISS": 5.3, "HSE06, relaxed": 5.7}, "range_in_decades": 0.6}}}]}, {"charge": "0", "start": {"vacant_O_site_in_the_perfect_film": {"its_metals_(and_how_many_O_each_has)": "In at 2.14 Å (5 O), In at 2.18 Å (5 O), In at 2.21 Å (6 O), In at 2.27 Å (6 O)", "Bader_charge_e": -1.27, "electron's_potential_energy_over_the_mean_at_O_eV": 0.4}, "trapped_electrons": {"of_the_highest_filled_level": "Ge with 3 O has 39% (and gains 1.04 e)"}}, "search": "12 relaxations at neighbouring places, 11 NEBs and 12 saddles", "ionising": "It can give electrons to the conduction band. In r²SCAN the lowest such way found has its top 2.47 eV over the start. That is only an upper bound, and has no rate, since the band lies well over its true edge at this k-point.", "hops": "None with a converged saddle and its electrons trapped all the way was found within about 3.5 eV, which doesn't show that there is none.", "notes": ["The search went on past any minimum in which its electrons stayed on the same two metals, or in the same lone pair of a Sn, Sb or Ge, and counted that as its own site."]}], "note_on_the_runs": "A run of rough relaxations has up to four, with the time of all and the steps of the longest.", "run_times": ["rough r²SCAN relaxations of a search, in our DFT code, 6 runs (154 atoms): 427 to 705 s each on 4 vCPUs (AMD EPYC, AMD EPYC 9755).", "rough r²SCAN bands, with their saddles and descents, in our DFT code, 51 runs (154 atoms): 194 to 6,964 s each on 4 vCPUs (AMD EPYC, AMD EPYC 9755, Intel Xeon).", "r²SCAN saddle search and single point, in our DFT code, 4 runs (154 atoms): 229 to 290 s each on 8 vCPUs (AMD EPYC 9755).", "single points in HSE06, DD-PBE0, HISS, with the search for lower states, in our DFT code, 6 runs (154 atoms): 35 to 49 s each on one H100.", "HSE06 saddle search and single point, in our DFT code, 3 runs (154 atoms): 27 to 29 s each on one H100.", "r²SCAN relaxation and single point, in our DFT code, 3 runs (154 atoms): 249 to 465 s each on 8 vCPUs (AMD EPYC 9755, Intel Xeon).", "HSE06 relaxation and single point, in our DFT code, 3 runs (154 atoms): 20 to 27 s each on one H100.", "the whole cell's rough r²SCAN force constants, by finite differences, in our DFT code, 4 runs (154 atoms): 131 to 176 s each on one H100."]}